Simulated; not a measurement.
{"series": "Thermal ALD from MoO2(acac)2 and H2", "what_changes": "the film or its face", "about": "These values are gathered from the members' own records, and the series may have further members that aren't given here. A pair of members is compared in the methods that have both. The methods disagree on it if two put it in opposite orders, each by more than any stated margin, and it's otherwise too close to tell if one is within that margin. Signs are counted likewise. A percentage is null where the mean size is within the margin. Agreement between methods doesn't show that they're right.", "quantities": [{"quantity": "the lowest temperature at which one dose of the precursor by itself leaves a C atom a nm² in broken ligands, in K", "methods_and_checks": ["Our own mean-field simulations of thermal ALD on one face of the film, every 25 °C from 50 to 650 °C, with rate constants from plane-wave DFT: rev-vdW-DF2's structures and vibrations, and each functional's single points. Doses are 10 Pa of the precursor for 2 s and 100 Pa of each co-reactant for 10 s. optB88-vdW is close kin to rev-vdW-DF2, and RPBE has no dispersion, which can give a molecule a false barrier to landing. The model has only the film's own surface and buries free carbon only where a quantity says so, so it can miss the decomposition that ends a real window. It assumes that by-products never return, so that an uphill cycle can run, that a dose of Si or B limits itself, and that just one layer of a compound film can react in a cycle, and mixes freely. It also assumes that H and a co-reactant's own species don't crowd the precursor's, though in DFT's layers they do. Many windows rest on that, so a note gives rev-vdW-DF2's value with shared crowding where it differs. Each cycle has its own list of steps, whose choice can change a carbon-bearing precursor's growth hundreds of times, and decide whether there is any. A full layer can jam, since a step's products need their whole size in it, which can give a false lack of growth. Growth can be very sensitive to those sizes: making one residue 7% smaller cut one cycle's a hundredfold, and giving fragments that differ only in H their own sizes, in place of one, moved some onsets by over 200 K, in several functionals alike. Growth counts as the film's where it's near its composition, the precursor doesn't go on depositing with its residues, and no one foreign solid stays favoured, with over one atom a nm² of its foreign elements on the face, through all the doses (in unlimited growth, the precursor's) of the last cycle, or of most of the last ones where they swing. One usually is after some dose, so a real film may be impure. Growth doesn't count as self-limited where a longer dose of the precursor, or of a co-reactant with Al or Zn, was found to raise the deposit steeply, to several layers. All four functionals put every checked deposition from a halide, a carbonyl or RuO4 too far uphill, by about half of its enthalpy's mean size, so a lack of growth, or etching, may be false even where they agree. This model missed our pass mark against published processes (70% of each outcome right, and temperatures within 50 K, better than guessing their median and 75% in order). So did an earlier version, whose cases guided its changes. It ran at its own doses, on flat faces, and is fitted to no case, but wasn't built blind to any. Growth counted, self-limited or not, at any temperature that the paper tried, unless one foreign solid stayed favoured. The figures are rev-vdW-DF2's. Its new cases are too few for a pass. Of 6 processes that grew the metal, it grew it in 3, but all of those are just old cases with one more dose. In 6 that grew an oxide or a nitride, it grew no metal, but nothing else either. For 7 precursors, its temperatures of decomposition were a mean 219 K from the published ones (42% of the absolute temperature; +162 K with its sign), or 120 K (23%; +40 K) if their carbon can become graphite, against 85 K for guessing their median. Many of the published ones are only upper bounds, and one is disputed. On the old cases, which are no test of the changes, it grew the metal in 19 of the 24 that did (RPBE in 4, and rev-vdW-DF2 in 2 if every adsorbate crowds every other), and wrongly in 3 of the 11 that didn't. It was off by 78 K (16%; +58 K) in 18 lowest reported temperatures of growth, against 47 K for guessing, and by 267 K (50%; +255 K) in 8 of decomposition, or 126 K (24%; +37 K) with graphite, against 86 K. Temperatures outside 50 to 650 °C count as those ends, and without graphite 9 of the 15 precursors didn't decompose below 650 °C. Most of the processes that grew the metal burn the ligands of Ru, Rh or Ir, and none confirms the model's growth from a chloride, or of a silicide or an aluminide. The model also missed our pass mark on published processes for Co, Cu, Ni, Pt, W and four nitrides, with no silicide or aluminide among them. They were listed beforehand, but the model was then changed after runs on closely related cycles, and a few weren't calculated. In rev-vdW-DF2 it grew the metal in 13 of 15 that did (7 if every adsorbate crowds every other, and 4 in RPBE), though two of those were only a Cu precursor's own decomposition. The count stayed at 13 until more of nitrogen's steps were added, which made it 14, but that came after these results had been seen, so the gain is no test. It grew the metal in just 2 of 12 more that had been set aside as poorer tests. It grew a conducting nitride in 2 of 10 that did, and only from 450 °C. Of 28 that gave an oxide, another nitride or nothing, it wrongly grew the conductor in 11 (4 with that crowding), and nothing in 14. With O₂ or O₃ as the only co-reactant, all 12 processes of Co, Cu, Ni and W really gave oxides, but it gave the metal in 7. It was off by a mean 122 K (23% of the absolute temperature; +89 K with its sign) in 11 lowest reported temperatures of growth, most of all on the nitrides, against 79 K for guessing their median. In 11 temperatures of decomposition, many only bounds and none on Cu or Ni, it was off by 264 K (51%; +264 K), or 135 K (26%; +84 K) with graphite, against 66 K. Those figures count as 650 °C the 2 that didn't grow below that, and the 7 that didn't decompose (1 with graphite)."], "members": [{"member": "Mo(110)", "note": "Perhaps lower in rev-vdW-DF2, r²SCAN+rVV10, optB88-vdW and RPBE. The precursor's carbon has no sink in the model's main runs, so any that stays shuts the face, and limits the growth by assumption. A lack of deposition by the precursor alone, or a window's upper end, is therefore no sign that it's stable. In the other limit, if its carbon can also become graphite with no barrier, which may be too easy, the precursor alone first goes on depositing at 625 °C in rev-vdW-DF2. Only bare C atoms and chains become graphite, so any other fragments can jam the face, and delay that by over 100 K.", "rev-vdW-DF2": 323.0, "r²SCAN+rVV10": 323.0, "optB88-vdW": 323.0, "RPBE": 323.0}, {"member": "Mo(111)", "note": "Perhaps lower in rev-vdW-DF2, r²SCAN+rVV10, optB88-vdW and RPBE. As the precursor lands, a ligand already lets go of much of its hold on the metal, so its binding includes that, and its first barriers aren't those of the whole molecule. Whether a search finds such a form is partly chance, and can make similar precursors' binding differ by over 2 eV. The precursor's carbon has no sink in the model's main runs, so any that stays shuts the face, and limits the growth by assumption. A lack of deposition by the precursor alone, or a window's upper end, is therefore no sign that it's stable. In the other limit, if its carbon can also become graphite with no barrier, which may be too easy, the precursor alone first goes on depositing at 475 °C in rev-vdW-DF2. Only bare C atoms and chains become graphite, so any other fragments can jam the face, and delay that by over 100 K.", "rev-vdW-DF2": 323.0, "r²SCAN+rVV10": 323.0, "optB88-vdW": 323.0, "RPBE": 323.0}, {"member": "Mo(321)", "note": "Perhaps lower in rev-vdW-DF2, r²SCAN+rVV10, optB88-vdW and RPBE. In the model all sites are alike, and each fragment and top has the best place that was found, so on this face every site can act as the step's edge, and the terraces have no paths of their own. As the precursor lands, a ligand already lets go of much of its hold on the metal, so its binding includes that, and its first barriers aren't those of the whole molecule. Whether a search finds such a form is partly chance, and can make similar precursors' binding differ by over 2 eV. The precursor's carbon has no sink in the model's main runs, so any that stays shuts the face, and limits the growth by assumption. A lack of deposition by the precursor alone, or a window's upper end, is therefore no sign that it's stable. In the other limit, if its carbon can also become graphite with no barrier, which may be too easy, the precursor alone first goes on depositing at 500 °C in rev-vdW-DF2. Only bare C atoms and chains become graphite, so any other fragments can jam the face, and delay that by over 100 K. Near or below the simulated amounts of C*, DFT's layers rebuild the face or react, so their saturation is unsure, and a real face may go on reacting.", "rev-vdW-DF2": 323.0, "r²SCAN+rVV10": 323.0, "optB88-vdW": 323.0, "RPBE": 323.0}], "agreement": {"margin": 25.0, "all methods but RPBE": {"on_each_member's_sign": {"agree": 3, "disagree": 0}, "on_each_pair's_order": {"agree": 0, "disagree": 0, "too_close_to_tell": 3}}, "all methods": {"on_each_member's_sign": {"agree": 3, "disagree": 0}, "on_each_pair's_order": {"agree": 0, "disagree": 0, "too_close_to_tell": 3}}, "r²SCAN+rVV10 against rev-vdW-DF2": {"on_each_member's_sign": {"agree": 3, "disagree": 0}, "on_each_pair's_order": {"agree": 0, "disagree": 0, "too_close_to_tell": 3}, "mean_difference": 0.0, "mean_absolute_difference_as_percent_of_the_mean_size": 0.0, "mean_absolute_difference_in_changes_between_members_as_percent_of_their_mean_size": null}, "optB88-vdW against rev-vdW-DF2": {"on_each_member's_sign": {"agree": 3, "disagree": 0}, "on_each_pair's_order": {"agree": 0, "disagree": 0, "too_close_to_tell": 3}, "mean_difference": 0.0, "mean_absolute_difference_as_percent_of_the_mean_size": 0.0, "mean_absolute_difference_in_changes_between_members_as_percent_of_their_mean_size": null}, "RPBE against rev-vdW-DF2": {"on_each_member's_sign": {"agree": 3, "disagree": 0}, "on_each_pair's_order": {"agree": 0, "disagree": 0, "too_close_to_tell": 3}, "mean_difference": 0.0, "mean_absolute_difference_as_percent_of_the_mean_size": 0.0, "mean_absolute_difference_in_changes_between_members_as_percent_of_their_mean_size": null}}}, {"quantity": "the lowest temperature at which the precursor by itself goes on depositing if its carbon can also become graphite with no barrier, in K", "methods_and_checks": ["Our own mean-field simulations of thermal ALD on one face of the film, every 25 °C from 50 to 650 °C, with rate constants from plane-wave DFT: rev-vdW-DF2's structures and vibrations, and each functional's single points. Doses are 10 Pa of the precursor for 2 s and 100 Pa of each co-reactant for 10 s. optB88-vdW is close kin to rev-vdW-DF2, and RPBE has no dispersion, which can give a molecule a false barrier to landing. The model has only the film's own surface and buries free carbon only where a quantity says so, so it can miss the decomposition that ends a real window. It assumes that by-products never return, so that an uphill cycle can run, that a dose of Si or B limits itself, and that just one layer of a compound film can react in a cycle, and mixes freely. It also assumes that H and a co-reactant's own species don't crowd the precursor's, though in DFT's layers they do. Many windows rest on that, so a note gives rev-vdW-DF2's value with shared crowding where it differs. Each cycle has its own list of steps, whose choice can change a carbon-bearing precursor's growth hundreds of times, and decide whether there is any. A full layer can jam, since a step's products need their whole size in it, which can give a false lack of growth. Growth can be very sensitive to those sizes: making one residue 7% smaller cut one cycle's a hundredfold, and giving fragments that differ only in H their own sizes, in place of one, moved some onsets by over 200 K, in several functionals alike. Growth counts as the film's where it's near its composition, the precursor doesn't go on depositing with its residues, and no one foreign solid stays favoured, with over one atom a nm² of its foreign elements on the face, through all the doses (in unlimited growth, the precursor's) of the last cycle, or of most of the last ones where they swing. One usually is after some dose, so a real film may be impure. Growth doesn't count as self-limited where a longer dose of the precursor, or of a co-reactant with Al or Zn, was found to raise the deposit steeply, to several layers. All four functionals put every checked deposition from a halide, a carbonyl or RuO4 too far uphill, by about half of its enthalpy's mean size, so a lack of growth, or etching, may be false even where they agree. This model missed our pass mark against published processes (70% of each outcome right, and temperatures within 50 K, better than guessing their median and 75% in order). So did an earlier version, whose cases guided its changes. It ran at its own doses, on flat faces, and is fitted to no case, but wasn't built blind to any. Growth counted, self-limited or not, at any temperature that the paper tried, unless one foreign solid stayed favoured. The figures are rev-vdW-DF2's. Its new cases are too few for a pass. Of 6 processes that grew the metal, it grew it in 3, but all of those are just old cases with one more dose. In 6 that grew an oxide or a nitride, it grew no metal, but nothing else either. For 7 precursors, its temperatures of decomposition were a mean 219 K from the published ones (42% of the absolute temperature; +162 K with its sign), or 120 K (23%; +40 K) if their carbon can become graphite, against 85 K for guessing their median. Many of the published ones are only upper bounds, and one is disputed. On the old cases, which are no test of the changes, it grew the metal in 19 of the 24 that did (RPBE in 4, and rev-vdW-DF2 in 2 if every adsorbate crowds every other), and wrongly in 3 of the 11 that didn't. It was off by 78 K (16%; +58 K) in 18 lowest reported temperatures of growth, against 47 K for guessing, and by 267 K (50%; +255 K) in 8 of decomposition, or 126 K (24%; +37 K) with graphite, against 86 K. Temperatures outside 50 to 650 °C count as those ends, and without graphite 9 of the 15 precursors didn't decompose below 650 °C. Most of the processes that grew the metal burn the ligands of Ru, Rh or Ir, and none confirms the model's growth from a chloride, or of a silicide or an aluminide. The model also missed our pass mark on published processes for Co, Cu, Ni, Pt, W and four nitrides, with no silicide or aluminide among them. They were listed beforehand, but the model was then changed after runs on closely related cycles, and a few weren't calculated. In rev-vdW-DF2 it grew the metal in 13 of 15 that did (7 if every adsorbate crowds every other, and 4 in RPBE), though two of those were only a Cu precursor's own decomposition. The count stayed at 13 until more of nitrogen's steps were added, which made it 14, but that came after these results had been seen, so the gain is no test. It grew the metal in just 2 of 12 more that had been set aside as poorer tests. It grew a conducting nitride in 2 of 10 that did, and only from 450 °C. Of 28 that gave an oxide, another nitride or nothing, it wrongly grew the conductor in 11 (4 with that crowding), and nothing in 14. With O₂ or O₃ as the only co-reactant, all 12 processes of Co, Cu, Ni and W really gave oxides, but it gave the metal in 7. It was off by a mean 122 K (23% of the absolute temperature; +89 K with its sign) in 11 lowest reported temperatures of growth, most of all on the nitrides, against 79 K for guessing their median. In 11 temperatures of decomposition, many only bounds and none on Cu or Ni, it was off by 264 K (51%; +264 K), or 135 K (26%; +84 K) with graphite, against 66 K. Those figures count as 650 °C the 2 that didn't grow below that, and the 7 that didn't decompose (1 with graphite)."], "members": [{"member": "Mo(110)", "note": "No temperature can be given in r²SCAN+rVV10 and RPBE. The precursor's carbon has no sink in the model's main runs, so any that stays shuts the face, and limits the growth by assumption. A lack of deposition by the precursor alone, or a window's upper end, is therefore no sign that it's stable. In the other limit, if its carbon can also become graphite with no barrier, which may be too easy, the precursor alone first goes on depositing at 625 °C in rev-vdW-DF2. Only bare C atoms and chains become graphite, so any other fragments can jam the face, and delay that by over 100 K.", "rev-vdW-DF2": 898.0, "optB88-vdW": 898.0}, {"member": "Mo(111)", "note": "As the precursor lands, a ligand already lets go of much of its hold on the metal, so its binding includes that, and its first barriers aren't those of the whole molecule. Whether a search finds such a form is partly chance, and can make similar precursors' binding differ by over 2 eV. The precursor's carbon has no sink in the model's main runs, so any that stays shuts the face, and limits the growth by assumption. A lack of deposition by the precursor alone, or a window's upper end, is therefore no sign that it's stable. In the other limit, if its carbon can also become graphite with no barrier, which may be too easy, the precursor alone first goes on depositing at 475 °C in rev-vdW-DF2. Only bare C atoms and chains become graphite, so any other fragments can jam the face, and delay that by over 100 K.", "rev-vdW-DF2": 748.0, "r²SCAN+rVV10": 773.0, "optB88-vdW": 548.0, "RPBE": 623.0}, {"member": "Mo(321)", "note": "In the model all sites are alike, and each fragment and top has the best place that was found, so on this face every site can act as the step's edge, and the terraces have no paths of their own. As the precursor lands, a ligand already lets go of much of its hold on the metal, so its binding includes that, and its first barriers aren't those of the whole molecule. Whether a search finds such a form is partly chance, and can make similar precursors' binding differ by over 2 eV. The precursor's carbon has no sink in the model's main runs, so any that stays shuts the face, and limits the growth by assumption. A lack of deposition by the precursor alone, or a window's upper end, is therefore no sign that it's stable. In the other limit, if its carbon can also become graphite with no barrier, which may be too easy, the precursor alone first goes on depositing at 500 °C in rev-vdW-DF2. Only bare C atoms and chains become graphite, so any other fragments can jam the face, and delay that by over 100 K. Near or below the simulated amounts of C*, DFT's layers rebuild the face or react, so their saturation is unsure, and a real face may go on reacting.", "rev-vdW-DF2": 773.0, "r²SCAN+rVV10": 823.0, "optB88-vdW": 773.0, "RPBE": 698.0}], "agreement": {"margin": 25.0, "all methods but RPBE": {"on_each_member's_sign": {"agree": 3, "disagree": 0}, "on_each_pair's_order": {"agree": 2, "disagree": 0, "too_close_to_tell": 1}}, "all methods": {"on_each_member's_sign": {"agree": 3, "disagree": 0}, "on_each_pair's_order": {"agree": 2, "disagree": 0, "too_close_to_tell": 1}}, "optB88-vdW against rev-vdW-DF2": {"on_each_member's_sign": {"agree": 3, "disagree": 0}, "on_each_pair's_order": {"agree": 2, "disagree": 0, "too_close_to_tell": 1}, "mean_difference": -66.7, "mean_absolute_difference_as_percent_of_the_mean_size": 8.3, "mean_absolute_difference_in_changes_between_members_as_percent_of_their_mean_size": 133.3}, "r²SCAN+rVV10 against rev-vdW-DF2": {"on_each_member's_sign": {"agree": 2, "disagree": 0}, "on_each_pair's_order": {"agree": 0, "disagree": 0, "too_close_to_tell": 1}, "mean_difference": 37.5, "mean_absolute_difference_as_percent_of_the_mean_size": 4.9, "mean_absolute_difference_in_changes_between_members_as_percent_of_their_mean_size": null}, "RPBE against rev-vdW-DF2": {"on_each_member's_sign": {"agree": 2, "disagree": 0}, "on_each_pair's_order": {"agree": 0, "disagree": 0, "too_close_to_tell": 1}, "mean_difference": -100.0, "mean_absolute_difference_as_percent_of_the_mean_size": 13.1, "mean_absolute_difference_in_changes_between_members_as_percent_of_their_mean_size": null}}}, {"quantity": "the width of the film's window of self-limited growth up to 400 °C, in K (25 for each temperature in it)", "methods_and_checks": ["Our own mean-field simulations of thermal ALD on one face of the film, every 25 °C from 50 to 650 °C, with rate constants from plane-wave DFT: rev-vdW-DF2's structures and vibrations, and each functional's single points. Doses are 10 Pa of the precursor for 2 s and 100 Pa of each co-reactant for 10 s. optB88-vdW is close kin to rev-vdW-DF2, and RPBE has no dispersion, which can give a molecule a false barrier to landing. The model has only the film's own surface and buries free carbon only where a quantity says so, so it can miss the decomposition that ends a real window. It assumes that by-products never return, so that an uphill cycle can run, that a dose of Si or B limits itself, and that just one layer of a compound film can react in a cycle, and mixes freely. It also assumes that H and a co-reactant's own species don't crowd the precursor's, though in DFT's layers they do. Many windows rest on that, so a note gives rev-vdW-DF2's value with shared crowding where it differs. Each cycle has its own list of steps, whose choice can change a carbon-bearing precursor's growth hundreds of times, and decide whether there is any. A full layer can jam, since a step's products need their whole size in it, which can give a false lack of growth. Growth can be very sensitive to those sizes: making one residue 7% smaller cut one cycle's a hundredfold, and giving fragments that differ only in H their own sizes, in place of one, moved some onsets by over 200 K, in several functionals alike. Growth counts as the film's where it's near its composition, the precursor doesn't go on depositing with its residues, and no one foreign solid stays favoured, with over one atom a nm² of its foreign elements on the face, through all the doses (in unlimited growth, the precursor's) of the last cycle, or of most of the last ones where they swing. One usually is after some dose, so a real film may be impure. Growth doesn't count as self-limited where a longer dose of the precursor, or of a co-reactant with Al or Zn, was found to raise the deposit steeply, to several layers. All four functionals put every checked deposition from a halide, a carbonyl or RuO4 too far uphill, by about half of its enthalpy's mean size, so a lack of growth, or etching, may be false even where they agree. This model missed our pass mark against published processes (70% of each outcome right, and temperatures within 50 K, better than guessing their median and 75% in order). So did an earlier version, whose cases guided its changes. It ran at its own doses, on flat faces, and is fitted to no case, but wasn't built blind to any. Growth counted, self-limited or not, at any temperature that the paper tried, unless one foreign solid stayed favoured. The figures are rev-vdW-DF2's. Its new cases are too few for a pass. Of 6 processes that grew the metal, it grew it in 3, but all of those are just old cases with one more dose. In 6 that grew an oxide or a nitride, it grew no metal, but nothing else either. For 7 precursors, its temperatures of decomposition were a mean 219 K from the published ones (42% of the absolute temperature; +162 K with its sign), or 120 K (23%; +40 K) if their carbon can become graphite, against 85 K for guessing their median. Many of the published ones are only upper bounds, and one is disputed. On the old cases, which are no test of the changes, it grew the metal in 19 of the 24 that did (RPBE in 4, and rev-vdW-DF2 in 2 if every adsorbate crowds every other), and wrongly in 3 of the 11 that didn't. It was off by 78 K (16%; +58 K) in 18 lowest reported temperatures of growth, against 47 K for guessing, and by 267 K (50%; +255 K) in 8 of decomposition, or 126 K (24%; +37 K) with graphite, against 86 K. Temperatures outside 50 to 650 °C count as those ends, and without graphite 9 of the 15 precursors didn't decompose below 650 °C. Most of the processes that grew the metal burn the ligands of Ru, Rh or Ir, and none confirms the model's growth from a chloride, or of a silicide or an aluminide. The model also missed our pass mark on published processes for Co, Cu, Ni, Pt, W and four nitrides, with no silicide or aluminide among them. They were listed beforehand, but the model was then changed after runs on closely related cycles, and a few weren't calculated. In rev-vdW-DF2 it grew the metal in 13 of 15 that did (7 if every adsorbate crowds every other, and 4 in RPBE), though two of those were only a Cu precursor's own decomposition. The count stayed at 13 until more of nitrogen's steps were added, which made it 14, but that came after these results had been seen, so the gain is no test. It grew the metal in just 2 of 12 more that had been set aside as poorer tests. It grew a conducting nitride in 2 of 10 that did, and only from 450 °C. Of 28 that gave an oxide, another nitride or nothing, it wrongly grew the conductor in 11 (4 with that crowding), and nothing in 14. With O₂ or O₃ as the only co-reactant, all 12 processes of Co, Cu, Ni and W really gave oxides, but it gave the metal in 7. It was off by a mean 122 K (23% of the absolute temperature; +89 K with its sign) in 11 lowest reported temperatures of growth, most of all on the nitrides, against 79 K for guessing their median. In 11 temperatures of decomposition, many only bounds and none on Cu or Ni, it was off by 264 K (51%; +264 K), or 135 K (26%; +84 K) with graphite, against 66 K. Those figures count as 650 °C the 2 that didn't grow below that, and the 7 that didn't decompose (1 with graphite)."], "members": [{"member": "Mo(110)", "note": "The precursor's carbon has no sink in the model's main runs, so any that stays shuts the face, and limits the growth by assumption. A lack of deposition by the precursor alone, or a window's upper end, is therefore no sign that it's stable. In the other limit, if its carbon can also become graphite with no barrier, which may be too easy, the precursor alone first goes on depositing at 625 °C in rev-vdW-DF2. Only bare C atoms and chains become graphite, so any other fragments can jam the face, and delay that by over 100 K.", "rev-vdW-DF2": 0.0, "r²SCAN+rVV10": 0.0, "optB88-vdW": 0.0, "RPBE": 0.0}, {"member": "Mo(111)", "note": "As the precursor lands, a ligand already lets go of much of its hold on the metal, so its binding includes that, and its first barriers aren't those of the whole molecule. Whether a search finds such a form is partly chance, and can make similar precursors' binding differ by over 2 eV. The precursor's carbon has no sink in the model's main runs, so any that stays shuts the face, and limits the growth by assumption. A lack of deposition by the precursor alone, or a window's upper end, is therefore no sign that it's stable. In the other limit, if its carbon can also become graphite with no barrier, which may be too easy, the precursor alone first goes on depositing at 475 °C in rev-vdW-DF2. Only bare C atoms and chains become graphite, so any other fragments can jam the face, and delay that by over 100 K.", "rev-vdW-DF2": 0.0, "r²SCAN+rVV10": 0.0, "optB88-vdW": 0.0, "RPBE": 0.0}, {"member": "Mo(321)", "note": "In the model all sites are alike, and each fragment and top has the best place that was found, so on this face every site can act as the step's edge, and the terraces have no paths of their own. As the precursor lands, a ligand already lets go of much of its hold on the metal, so its binding includes that, and its first barriers aren't those of the whole molecule. Whether a search finds such a form is partly chance, and can make similar precursors' binding differ by over 2 eV. The precursor's carbon has no sink in the model's main runs, so any that stays shuts the face, and limits the growth by assumption. A lack of deposition by the precursor alone, or a window's upper end, is therefore no sign that it's stable. In the other limit, if its carbon can also become graphite with no barrier, which may be too easy, the precursor alone first goes on depositing at 500 °C in rev-vdW-DF2. Only bare C atoms and chains become graphite, so any other fragments can jam the face, and delay that by over 100 K. Near or below the simulated amounts of C*, DFT's layers rebuild the face or react, so their saturation is unsure, and a real face may go on reacting.", "rev-vdW-DF2": 0.0, "r²SCAN+rVV10": 0.0, "optB88-vdW": 0.0, "RPBE": 0.0}], "agreement": {"margin": 25.0, "all methods but RPBE": {"on_each_member's_sign": {"agree": 0, "disagree": 0, "too_close_to_tell": 3}, "on_each_pair's_order": {"agree": 0, "disagree": 0, "too_close_to_tell": 3}}, "all methods": {"on_each_member's_sign": {"agree": 0, "disagree": 0, "too_close_to_tell": 3}, "on_each_pair's_order": {"agree": 0, "disagree": 0, "too_close_to_tell": 3}}, "r²SCAN+rVV10 against rev-vdW-DF2": {"on_each_member's_sign": {"agree": 0, "disagree": 0, "too_close_to_tell": 3}, "on_each_pair's_order": {"agree": 0, "disagree": 0, "too_close_to_tell": 3}, "mean_difference": 0.0, "mean_absolute_difference_as_percent_of_the_mean_size": null, "mean_absolute_difference_in_changes_between_members_as_percent_of_their_mean_size": null}, "optB88-vdW against rev-vdW-DF2": {"on_each_member's_sign": {"agree": 0, "disagree": 0, "too_close_to_tell": 3}, "on_each_pair's_order": {"agree": 0, "disagree": 0, "too_close_to_tell": 3}, "mean_difference": 0.0, "mean_absolute_difference_as_percent_of_the_mean_size": null, "mean_absolute_difference_in_changes_between_members_as_percent_of_their_mean_size": null}, "RPBE against rev-vdW-DF2": {"on_each_member's_sign": {"agree": 0, "disagree": 0, "too_close_to_tell": 3}, "on_each_pair's_order": {"agree": 0, "disagree": 0, "too_close_to_tell": 3}, "mean_difference": 0.0, "mean_absolute_difference_as_percent_of_the_mean_size": null, "mean_absolute_difference_in_changes_between_members_as_percent_of_their_mean_size": null}}}]}